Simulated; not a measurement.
{"series": "Wet etching by H₂O₂ with NH₃, as an oxidant, with 3 further water molecules: Si(GeH₃)–GeH₃, with H or OH on the centre", "what_changes": "the number of OH groups on the centre", "about": "These values are gathered from the members' own records, and the series may have further members that aren't given here. A pair of members is compared in the methods that have both. The methods disagree on it if two put it in opposite orders, each by more than any stated margin, and it's otherwise too close to tell if one is within that margin. Signs are counted likewise. A percentage is null where the mean size is within the margin. Agreement between methods doesn't show that they're right.", "quantities": [{"quantity": "the free-energy barrier at 25 °C, in kJ/mol, as the largest rise from the separate reactants, their complex or an intermediate", "methods_and_checks": ["Each cluster is a free molecule, whose name gives the bond that breaks after a dash, or as atoms 1 and 2 of its SMILES, and one step's rate isn't a film's etch rate. The functionals' values are def2-TZVPD single points by PySCF 2.15.1, in SMD water unless another continuum is named, on B3LYP-D4's structures, which a learned potential proposed, and with B3LYP-D4's vibrations. Any CCSD(T) is Psi4 1.11's DLPNO, with MP2's correction to the basis limit and ωB97M-V's solvation. The separate reactants are the cluster alone, and the etchant with its waters, each at 1 mol/L but for water, which is pure. Every method's barrier is along the path whose top is the lowest found by ωB97M-V, though it may start from a minimum beside that path, and every method's highest free energy is on that same path, which needn't be the lowest by the other methods. These calculations missed their check against measurements. ωB97M-V's barriers are 13 kJ/mol (17%) off on average for molecules in water, and order 49 of 53 clearly different pairs rightly, but its differences are about as far off as the measured ones are large. Against films' etch rates it's 27 kJ/mol (30%) off for Si, Ge and their compounds, and 44 (54%) too low for metals' oxides. It orders only 24 of 35 clear pairs of films rightly, and wrongly makes nitride faster than silica in dilute HF, and Ge slower than Si in H₂O₂.", "In our oxidations by peroxides, ωB97M-V is on average 14 kJ/mol (about 12% of the barrier) above CCSD(T) at 100 highest saddles whose O–O is over 1.7 Å, by up to 49, but on average level with it at 292 shorter ones. So a barrier with a long O–O is probably too high, and its choice between two mechanisms with unlike O–O lengths is unreliable.", "The products' complex is the lowest oxidised form that was found, which may lie further steps beyond the last saddle.", "The etchant's parts start together, and the cost of bringing them together from a dilute bath is left out."], "members": [{"member": "SiH₂(GeH₃)–GeH₃", "note": "Oxidation in several steps. Its zero leaves out the coming together of NH₃ and H₂O₂ from a dilute bath, whose free energy is +3 kJ/mol by ωB97M-V at 1 mol/L, from three waters round each.", "ωB97M-V": 90.7, "PBE0-D3(BJ)": 81.2, "r²SCAN-D4": 55.4, "LC-ωPBE-D3(BJ)": 114.0, "ωB97M-V in C-PCM": 97.9}, {"member": "SiH(GeH₃)(OH)–GeH₃", "note": "Oxidation in several steps. Its zero leaves out the coming together of NH₃ and H₂O₂ from a dilute bath, whose free energy is +3 kJ/mol by ωB97M-V at 1 mol/L, from three waters round each.", "ωB97M-V": 47.1, "PBE0-D3(BJ)": 38.3, "r²SCAN-D4": 30.6, "LC-ωPBE-D3(BJ)": 67.6, "ωB97M-V in C-PCM": 49.1}, {"member": "Si(GeH₃)(OH)₂–GeH₃", "note": "Oxidation in several steps. Its zero leaves out the coming together of NH₃ and H₂O₂ from a dilute bath, whose free energy is +3 kJ/mol by ωB97M-V at 1 mol/L, from three waters round each.", "ωB97M-V": 42.7, "PBE0-D3(BJ)": 40.6, "r²SCAN-D4": 32.9, "LC-ωPBE-D3(BJ)": 62.5, "ωB97M-V in C-PCM": 42.8}], "agreement": {"margin": 4.0, "all methods": {"on_each_member's_sign": {"agree": 3, "disagree": 0}, "on_each_pair's_order": {"agree": 2, "disagree": 0, "too_close_to_tell": 1}}, "PBE0-D3(BJ) against ωB97M-V": {"on_each_member's_sign": {"agree": 3, "disagree": 0}, "on_each_pair's_order": {"agree": 2, "disagree": 0, "too_close_to_tell": 1}, "mean_difference": -6.8, "mean_absolute_difference_as_percent_of_the_mean_size": 11.3, "mean_absolute_difference_in_changes_between_members_as_percent_of_their_mean_size": 15.4}, "r²SCAN-D4 against ωB97M-V": {"on_each_member's_sign": {"agree": 3, "disagree": 0}, "on_each_pair's_order": {"agree": 2, "disagree": 0, "too_close_to_tell": 1}, "mean_difference": -20.5, "mean_absolute_difference_as_percent_of_the_mean_size": 34.1, "mean_absolute_difference_in_changes_between_members_as_percent_of_their_mean_size": 53.1}, "LC-ωPBE-D3(BJ) against ωB97M-V": {"on_each_member's_sign": {"agree": 3, "disagree": 0}, "on_each_pair's_order": {"agree": 3, "disagree": 0}, "mean_difference": 21.2, "mean_absolute_difference_as_percent_of_the_mean_size": 35.2, "mean_absolute_difference_in_changes_between_members_as_percent_of_their_mean_size": 7.3}, "ωB97M-V in C-PCM against ωB97M-V": {"on_each_member's_sign": {"agree": 3, "disagree": 0}, "on_each_pair's_order": {"agree": 3, "disagree": 0}, "mean_difference": 3.1, "mean_absolute_difference_as_percent_of_the_mean_size": 5.2, "mean_absolute_difference_in_changes_between_members_as_percent_of_their_mean_size": 14.8}}}, {"quantity": "the path's highest free energy above the separate reactants at 25 °C, in kJ/mol", "methods_and_checks": ["Each cluster is a free molecule, whose name gives the bond that breaks after a dash, or as atoms 1 and 2 of its SMILES, and one step's rate isn't a film's etch rate. The functionals' values are def2-TZVPD single points by PySCF 2.15.1, in SMD water unless another continuum is named, on B3LYP-D4's structures, which a learned potential proposed, and with B3LYP-D4's vibrations. Any CCSD(T) is Psi4 1.11's DLPNO, with MP2's correction to the basis limit and ωB97M-V's solvation. The separate reactants are the cluster alone, and the etchant with its waters, each at 1 mol/L but for water, which is pure. Every method's barrier is along the path whose top is the lowest found by ωB97M-V, though it may start from a minimum beside that path, and every method's highest free energy is on that same path, which needn't be the lowest by the other methods. These calculations missed their check against measurements. ωB97M-V's barriers are 13 kJ/mol (17%) off on average for molecules in water, and order 49 of 53 clearly different pairs rightly, but its differences are about as far off as the measured ones are large. Against films' etch rates it's 27 kJ/mol (30%) off for Si, Ge and their compounds, and 44 (54%) too low for metals' oxides. It orders only 24 of 35 clear pairs of films rightly, and wrongly makes nitride faster than silica in dilute HF, and Ge slower than Si in H₂O₂.", "In our oxidations by peroxides, ωB97M-V is on average 14 kJ/mol (about 12% of the barrier) above CCSD(T) at 100 highest saddles whose O–O is over 1.7 Å, by up to 49, but on average level with it at 292 shorter ones. So a barrier with a long O–O is probably too high, and its choice between two mechanisms with unlike O–O lengths is unreliable.", "The products' complex is the lowest oxidised form that was found, which may lie further steps beyond the last saddle.", "The etchant's parts start together, and the cost of bringing them together from a dilute bath is left out."], "members": [{"member": "SiH₂(GeH₃)–GeH₃", "ωB97M-V": 90.7, "PBE0-D3(BJ)": 81.2, "r²SCAN-D4": 55.4, "LC-ωPBE-D3(BJ)": 114.0, "ωB97M-V in C-PCM": 97.9}, {"member": "SiH(GeH₃)(OH)–GeH₃", "ωB97M-V": 47.1, "PBE0-D3(BJ)": 38.3, "r²SCAN-D4": 30.6, "LC-ωPBE-D3(BJ)": 67.6, "ωB97M-V in C-PCM": 49.1}, {"member": "Si(GeH₃)(OH)₂–GeH₃", "ωB97M-V": 42.7, "PBE0-D3(BJ)": 40.6, "r²SCAN-D4": 32.9, "LC-ωPBE-D3(BJ)": 62.5, "ωB97M-V in C-PCM": 42.8}], "agreement": {"margin": 4.0, "all methods": {"on_each_member's_sign": {"agree": 3, "disagree": 0}, "on_each_pair's_order": {"agree": 2, "disagree": 0, "too_close_to_tell": 1}}, "PBE0-D3(BJ) against ωB97M-V": {"on_each_member's_sign": {"agree": 3, "disagree": 0}, "on_each_pair's_order": {"agree": 2, "disagree": 0, "too_close_to_tell": 1}, "mean_difference": -6.8, "mean_absolute_difference_as_percent_of_the_mean_size": 11.3, "mean_absolute_difference_in_changes_between_members_as_percent_of_their_mean_size": 15.4}, "r²SCAN-D4 against ωB97M-V": {"on_each_member's_sign": {"agree": 3, "disagree": 0}, "on_each_pair's_order": {"agree": 2, "disagree": 0, "too_close_to_tell": 1}, "mean_difference": -20.5, "mean_absolute_difference_as_percent_of_the_mean_size": 34.1, "mean_absolute_difference_in_changes_between_members_as_percent_of_their_mean_size": 53.1}, "LC-ωPBE-D3(BJ) against ωB97M-V": {"on_each_member's_sign": {"agree": 3, "disagree": 0}, "on_each_pair's_order": {"agree": 3, "disagree": 0}, "mean_difference": 21.2, "mean_absolute_difference_as_percent_of_the_mean_size": 35.2, "mean_absolute_difference_in_changes_between_members_as_percent_of_their_mean_size": 7.3}, "ωB97M-V in C-PCM against ωB97M-V": {"on_each_member's_sign": {"agree": 3, "disagree": 0}, "on_each_pair's_order": {"agree": 3, "disagree": 0}, "mean_difference": 3.1, "mean_absolute_difference_as_percent_of_the_mean_size": 5.2, "mean_absolute_difference_in_changes_between_members_as_percent_of_their_mean_size": 14.8}}}]}